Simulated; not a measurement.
{"formula": "Ga2AsS4", "space_group": "P4/nnc", "property": "orbital make-up of the electronic states", "method": {"name": "r²SCAN, with Löwdin's projections of the states", "program": "our DFT code", "known_error": "In our tests on 61 crystals, our DFT code and VASP agreed within 0.05 eV on a centre and 1 point on a share nine times in ten, but another choice of orbitals often changes a share by 10 to 60% of itself, and typically moves a centre by 0.1 eV, or by 0.3 for an early metal's d and 0.7 for a metal's p."}, "notes": ["Our DFT code projects the states on free atoms' orbitals, made orthogonal by Löwdin's method, and our own script averages over energy, so counts and shares are approximate.", "A shell's centre is the mean energy of the middle 80% of its filled states, over all its element's atoms, and its marks are the means around their 10% and 90% points. Its count includes its share of the bonds, so a formally empty shell has one too.", "Energies are from the valence-band top, and states are counted down to −17 eV. A shell may have gaps between its marks, so its centre is a mean and needn't be a level. Weight in a distant band can pull a mark far out, and the centre too.", "The shares of the highest filled and the lowest empty state are means over any states that are degenerate with them. Those within 0.3 eV can differ, since a flatter band nearby can outweigh that state.", "The rest of the states lies in shells that aren't named, such as most elements' outer s, or in no orbital, as between the atoms.", "The remaining notes are on the crystal's structure and ground state.", "The gap in r²SCAN is typically 20 to 30% too narrow, by our tests."], "structure": {"origin_choice": 2, "cell": {"a": 7.228, "c": 12.093}, "sites": [["Ga", "4c", 0.25, 0.75, 0.75], ["Ga", "4d", 0.25, 0.75, 0], ["As", "4e", 0.25, 0.25, 0.138], ["S", "16k", 0.0745, 0.5886, 0.6264]], "relaxed_in": "r²SCAN", "starting_structure": "a guess, made by putting other elements into another crystal's structure, and relaxing or resizing it with learned potentials"}, "values": {"filled_shells": {"Ga 4s": {"electrons_per_atom": 0.9, "centre_eV": -7.38, "lower_mark_eV": -13.8, "upper_mark_eV": -3.8}, "Ga 4p": {"electrons_per_atom": 1.6, "centre_eV": null, "lower_mark_eV": null, "upper_mark_eV": -1.8}, "As 4s": {"electrons_per_atom": 1.9, "centre_eV": -9.57, "lower_mark_eV": -13.3, "upper_mark_eV": -1.5}, "As 4p": {"electrons_per_atom": 2.7, "centre_eV": null, "lower_mark_eV": null, "upper_mark_eV": -1.1}, "S 3p": {"electrons_per_atom": 4.5, "centre_eV": -2.59, "lower_mark_eV": -5.7, "upper_mark_eV": -0.8}}, "shares_within_0.3_eV_of_the_valence_band_top_percent": {"S 3p": 73, "As 4p": 12, "As 4s": 11, "Ga 4p": 1, "the rest": 2}, "shares_within_0.3_eV_of_the_conduction_band_bottom_percent": {"As 4p": 62, "S 3p": 14, "Ga 4p": 8, "Ga 4s": 6, "As 4s": 2, "the rest": 9}, "shares_of_the_highest_filled_state_percent": {"S 3p": 62, "As 4p": 22, "As 4s": 12, "Ga 4p": 2, "the rest": 3}, "shares_of_the_lowest_empty_state_percent": {"As 4p": 60, "S 3p": 11, "Ga 4p": 9, "Ga 4s": 9, "As 4s": 3, "the rest": 8}}, "ground_state": {"method": "r²SCAN", "program": "our DFT code", "energy_above_hull_meV_per_atom": 64, "magnetic_order": "none"}, "notes_on_the_results": {"notes": ["Part of Ga 4p lies far down, among the s bands, which pull its lower mark down to −13.5 eV, and can pull its centre too, which comes out at −6.54 eV, so neither is given as a value.", "Part of As 4p lies far down, among the s bands, which pull its lower mark down to −9.0 eV, and can pull its centre too, which comes out at −3.44 eV, so neither is given as a value."]}, "run_times": {"this_property": ["Our DFT code, r²SCAN single point with density of states (28 atoms, 48 k-points, 320-point k-mesh for the density of states): 23 s on 16 vCPUs (AMD EPYC)."]}}